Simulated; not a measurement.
{"material": "Pnma SrGd₂O₄(001) on Fm-3m CaO(100)", "family": "junctions of semiconductors and insulators", "design": {"substrate": "CaO", "film": "SrGd2O4", "fit": 1}, "method": "One abrupt interface between two stoichiometric slabs in vacuum, at 0 K, with the film strained to the substrate. Indices are on the axes of each space group's standard setting. Each crystal was relaxed beforehand in r²SCAN+rVV10 in VASP. The learned potential PET-MAD ranked its faces and endings, and with D3 chose the arrangement, and but for magnetic metals and some other magnets set the film's thinning and inner displacements and each slab's far face, which DFT holds as they are. r²SCAN+rVV10 in our DFT code (PAW, 480 eV, dipole correction) relaxed up to 6 Å on each side of the interface, and the same atoms of each slab alone, for up to three pairs of endings. The values are those of the pair with the highest work of separation less the cost of its two cuts, which is the potential's less what the bare slabs gain in DFT. Band edges are those of the unstrained bulk crystals in HSE06, plus any spin–orbit shift from r²SCAN in VASP, lined up by the atoms' potentials in each slab's middle, and followed to the interface along any field there.", "check_against_measurements": {"summary": "The valence offsets were compared with published measurements on 103 pairs, whatever face was measured, and the conduction offsets on 40, many of them derived from measured gaps. They were 0.91 and 0.93 eV off (root mean square). Half of the valence offsets were within 0.38 eV, but 19 missed by over 1 eV, and the worst by 3.9 eV. Sorted afterwards, those with a face that is said to be made neutral by a partly filled plane, or with a warning of a field, did no better than predicting no change, and those with a gap of over 6 eV were about 1.2 eV off. The work and the dipole are unchecked. About a fifth of the library was added after this comparison: most of its magnets, ordered alloys and semimetals, every crystal of over 24 atoms, and those with Pr, Nd or a noble gas.", "properties": {"valence offset": {"bar": "missed, with a mean error in a change of 0.92 eV, against a bar of 0.35 and 1.76 for predicting no change", "least_change_taken_as_resolved": "0.95 eV"}, "conduction offset": {"bar": "missed, with a mean error in a change of 0.70 eV, against a bar of 0.35 and 1.42 for predicting no change", "least_change_taken_as_resolved": "0.95 eV"}}}, "known_limit": "Where our DFT code holds a lanthanide's 4f shell in the core, it uses pslibrary's PAW files with an added f projector. That projector was set by agreement with VASP, so a repeat in VASP isn't wholly independent. Our DFT code often warns that a k-mesh, which is shifted off Γ, lacks the crystal's symmetry. For 107 bulk crystals with that warning, the HSE06 gaps were within 0.1 eV of VASP's. Its effect on the slabs is untested.", "warnings": ["The 4f electrons of Gd are held in the core, as for a trivalent atom, by pslibrary's PAW files with an added f projector that was set by agreement with VASP.", "Only those faces of SrGd₂O₄ that have small cells were tried, so it may have one of lower energy.", "Nothing tests how far the two crystals would react in time, or whether this interface could be grown. Other faces, endings or oxygen contents can give very different values."], "substrate": {"formula": "CaO", "space_group": "Fm-3m", "lattice_lengths_A": [4.793, 4.793, 4.793], "face": "(100)", "cells_in_the_ending": 1, "outer_planes_before_relaxing": "CaO, CaO at 2.4 Å", "on_the_relaxed_bare_face": "each element's outermost atom lies at a depth of 0.0 Å for Ca and 0.0 Å for O", "hse06_gap_eV": 5.31, "r2scan_rvv10_gap_without_spin_orbit_coupling_eV": 4.16, "spin_orbit_coupling_included": false, "bare_ionisation_energy_eV": 5.2, "bare_electron_affinity_eV": -0.12}, "film": {"formula": "SrGd2O4", "space_group": "Pnma", "lattice_lengths_A": [10.054, 3.45, 11.98], "face": "(001)", "cells_in_the_ending": 1, "outer_planes_before_relaxing": "O, O at 0.4 Å, Sr at 0.8 Å, Gd₂ at 1.3 Å", "on_the_relaxed_bare_face": "each element's outermost atom lies at a depth of 0.0 Å for O, 0.8 Å for Sr and 0.9 Å for Gd", "note": "The lattice lengths are the unstrained crystal's, and the bare levels the strained film's.", "hse06_gap_eV": 5.09, "r2scan_rvv10_gap_without_spin_orbit_coupling_eV": 4.07, "spin_orbit_coupling_included": true, "bare_ionisation_energy_eV": 6.15, "bare_electron_affinity_eV": 1.06}, "fit": "1 cell of SrGd₂O₄(001) on 3 of CaO(100), with [010] along [011], in 34.5 Å² and 104 atoms; the film is strained by +1.1% and −1.8% in the plane and +0.8% along its normal", "values": {"valence_offset_eV": -0.1, "conduction_offset_eV": -0.33, "work_of_separation_J_per_m2": 1.23, "shortest_distance_across_A": 2.36, "interface_dipole_eV": 0.85, "alignment": "between types I and II, as the two valence edges are nearly level"}, "standard_errors": {}, "definitions": {"valence_offset_eV": "The film's valence edge less the substrate's.", "conduction_offset_eV": "The film's conduction edge less the substrate's.", "work_of_separation_J_per_m2": "The energy to part the interface into two relaxed slabs, with the film still strained.", "shortest_distance_across_A": "The shortest distance between an atom of the substrate and one of the film.", "interface_dipole_eV": "How far joining raises the film's levels against the substrate's, from where a common vacuum level puts them."}, "search": ["the learned potential PET-MAD, with D3's dispersion, relaxed 32 placings, and has a work of separation of 1.36 J/m² for this one", "CaO ends, before relaxing and in one cell of its face, in CaO, CaO at 2.4 Å", "SrGd₂O₄ ends, before relaxing and in one cell of its face, in O, O at 0.4 Å, Sr at 0.8 Å, Gd₂ at 1.3 Å", "the potential has no spin, and was given Y in place of Gd"], "other_endings": [], "bonding": "shortest distance across 2.36 Å (O–Ca, the film's atom first); contacts within 1.17 times their covalent radii and 0.7 Å of both atoms' shortest: O–Ca 8.7 per nm² at 2.36–2.82 Å, Gd–O 2.9 per nm² at 2.46 Å, Sr–O 2.9 per nm² at 2.58 Å", "structure": {"cell_A": [[3.389, 0.0, 0.0], [0.0, 10.168, 0.0], [0.0, 0.0, 56.0]], "symbols": "Ca O Ca O Ca O Ca O Ca O Ca O Ca O Ca O Ca O Ca O Ca O Ca O Ca O Ca O Ca O Ca O Ca O Ca O Ca O Ca O Ca O Ca O Ca O Ca O O O Sr Gd Gd O O O O Gd Gd Sr O O O O Sr Gd Gd O O O O Gd Gd Sr O O O O Sr Gd Gd O O O O Gd Gd Sr O O O O Sr Gd Gd O O O O Gd Gd Sr O O", "substrate_atoms": 48, "positions_from_the_learned_potential_A": [[1.7, 1.69, 7.36], [3.39, 10.16, 7.39], [0.0, 10.17, 9.73], [1.69, 1.69, 9.74], [1.69, 1.69, 12.12], [0.0, -0.0, 12.12], [0.0, -0.0, 14.52], [1.69, 1.69, 14.52], [1.69, 1.69, 16.91], [0.0, -0.0, 16.91], [0.0, -0.0, 19.31], [1.69, 1.69, 19.31], [1.7, 1.7, 21.74], [0.02, 10.14, 21.76], [0.08, 10.13, 24.11], [1.73, 1.61, 24.16], [1.7, 5.08, 7.36], [3.39, 3.39, 7.39], [0.0, 3.39, 9.73], [1.69, 5.08, 9.74], [1.69, 5.08, 12.12], [0.0, 3.39, 12.12], [0.0, 3.39, 14.52], [1.69, 5.08, 14.52], [1.69, 5.08, 16.91], [0.0, 3.39, 16.91], [0.0, 3.39, 19.31], [1.69, 5.08, 19.31], [1.68, 5.09, 21.64], [3.38, 3.36, 21.69], [3.33, 3.5, 24.09], [1.62, 5.17, 23.83], [1.7, 8.47, 7.36], [3.39, 6.78, 7.39], [0.0, 6.78, 9.73], [1.69, 8.47, 9.74], [1.69, 8.47, 12.12], [0.0, 6.78, 12.12], [0.0, 6.78, 14.52], [1.69, 8.47, 14.52], [1.69, 8.47, 16.91], [0.0, 6.78, 16.91], [0.0, 6.78, 19.31], [1.69, 8.47, 19.31], [1.71, 8.46, 21.7], [3.39, 6.85, 21.67], [3.38, 6.7, 24.11], [1.79, 8.5, 24.36], [2.05, 8.83, 48.64], [0.35, 1.81, 48.01], [2.04, 6.61, 47.9], [0.35, 9.78, 47.71], [2.05, 3.05, 47.53], [0.35, 4.72, 47.43], [0.35, 7.61, 46.4], [2.04, 0.12, 46.01], [2.04, 3.27, 45.38], [0.35, 4.81, 44.96], [2.05, 8.3, 44.96], [0.35, 1.37, 44.59], [2.04, 6.12, 44.16], [0.35, 8.95, 43.73], [0.35, 3.87, 42.93], [2.05, 1.09, 42.48], [0.35, 6.53, 42.13], [2.05, 3.24, 41.65], [0.35, 9.86, 41.68], [2.05, 8.37, 41.26], [2.05, 5.28, 40.58], [0.35, 2.79, 40.05], [0.35, 9.86, 39.37], [2.05, 8.37, 38.94], [0.35, 4.83, 38.98], [2.05, 1.53, 38.49], [0.35, 6.98, 38.15], [2.05, 4.2, 37.7], [2.05, 9.28, 36.89], [0.35, 1.89, 36.44], [2.04, 6.62, 36.09], [0.35, 9.92, 35.61], [2.05, 3.29, 35.65], [0.35, 4.78, 35.22], [0.35, 7.87, 34.54], [2.05, 0.2, 34.01], [2.05, 3.29, 33.33], [0.35, 4.78, 32.91], [2.05, 8.32, 32.94], [0.35, 1.45, 32.46], [2.04, 6.17, 32.11], [0.35, 8.95, 31.66], [0.38, 3.73, 31.01], [2.02, 1.0, 30.43], [0.36, 6.58, 30.07], [2.08, 3.17, 29.75], [0.3, 9.89, 29.59], [1.99, 8.43, 29.07], [2.1, 5.23, 28.76], [0.38, 2.58, 28.29], [0.23, 9.87, 26.95], [1.91, 8.26, 26.77], [0.48, 4.76, 27.19], [1.98, 1.59, 26.71], [0.22, 6.86, 26.51], [2.21, 3.86, 26.14]], "relaxed_positions_A": [[1.7, 1.69, 7.36], [3.39, 10.16, 7.39], [0.0, 10.17, 9.73], [1.69, 1.69, 9.74], [1.69, 1.69, 12.12], [0.0, 0.0, 12.12], [0.0, 0.0, 14.52], [1.69, 1.69, 14.52], [1.69, 1.69, 16.91], [0.0, 0.0, 16.91], [0.0, 0.0, 19.31], [1.69, 1.69, 19.31], [1.69, 1.7, 21.73], [0.01, 10.14, 21.75], [0.07, 10.13, 24.1], [1.72, 1.61, 24.15], [1.7, 5.08, 7.36], [3.39, 3.39, 7.39], [0.0, 3.39, 9.73], [1.69, 5.08, 9.74], [1.69, 5.08, 12.12], [0.0, 3.39, 12.12], [0.0, 3.39, 14.52], [1.69, 5.08, 14.52], [1.69, 5.08, 16.91], [0.0, 3.39, 16.91], [0.0, 3.39, 19.31], [1.69, 5.08, 19.31], [1.68, 5.09, 21.65], [3.37, 3.35, 21.69], [3.32, 3.48, 24.09], [1.61, 5.15, 23.84], [1.7, 8.47, 7.36], [3.39, 6.78, 7.39], [0.0, 6.78, 9.73], [1.69, 8.47, 9.74], [1.69, 8.47, 12.12], [0.0, 6.78, 12.12], [0.0, 6.78, 14.52], [1.69, 8.47, 14.52], [1.69, 8.47, 16.91], [0.0, 6.78, 16.91], [0.0, 6.78, 19.31], [1.69, 8.47, 19.31], [1.71, 8.46, 21.7], [3.39, 6.83, 21.67], [3.38, 6.7, 24.09], [1.77, 8.49, 24.32], [2.05, 8.87, 48.73], [0.36, 1.86, 48.1], [2.05, 6.66, 47.99], [0.36, 9.82, 47.8], [2.05, 3.1, 47.62], [0.35, 4.77, 47.52], [0.35, 7.66, 46.5], [2.05, 0.16, 46.1], [2.05, 3.32, 45.47], [0.35, 4.86, 45.05], [2.05, 8.34, 45.06], [0.35, 1.41, 44.68], [2.05, 6.16, 44.25], [0.35, 9.0, 43.82], [0.35, 3.92, 43.02], [2.05, 1.14, 42.57], [0.36, 6.58, 42.22], [2.05, 3.28, 41.74], [0.36, 9.91, 41.77], [2.05, 8.42, 41.35], [2.05, 5.32, 40.67], [0.35, 2.83, 40.14], [0.36, 9.91, 39.46], [2.05, 8.42, 39.03], [0.35, 4.88, 39.07], [2.05, 1.58, 38.59], [0.36, 7.02, 38.24], [2.05, 4.24, 37.79], [2.05, 9.32, 36.98], [0.36, 1.94, 36.53], [2.05, 6.66, 36.18], [0.35, 9.96, 35.7], [2.05, 3.33, 35.74], [0.35, 4.82, 35.31], [0.35, 7.92, 34.63], [2.05, 0.24, 34.1], [2.05, 3.33, 33.42], [0.35, 4.82, 33.0], [2.05, 8.36, 33.03], [0.35, 1.49, 32.55], [2.05, 6.22, 32.2], [0.35, 9.0, 31.75], [0.38, 3.76, 31.07], [2.03, 1.03, 30.56], [0.38, 6.61, 30.15], [2.08, 3.19, 29.8], [0.31, 9.94, 29.65], [1.99, 8.45, 29.11], [2.13, 5.26, 28.8], [0.38, 2.5, 28.34], [0.23, 9.88, 26.9], [1.9, 8.27, 26.77], [0.51, 4.78, 27.19], [1.97, 1.57, 26.72], [0.21, 6.85, 26.46], [2.24, 3.82, 26.16]], "largest_force_eV_per_A": 0.031}, "run_times": ["structure search with the learned potential PET-MAD and D3 (104 atoms): 193 s on 16 vCPUs (AMD EPYC).", "r²SCAN+rVV10 potentials and edges of a bulk crystal in our DFT code (2 atoms): 4 s on 16 vCPUs (AMD EPYC).", "HSE06 band edges of a bulk crystal in our DFT code (2 atoms): 9 s on 16 vCPUs (AMD EPYC).", "r²SCAN+rVV10 potentials and edges of a bulk crystal in our DFT code (28 atoms): 7 s on 16 vCPUs (AMD EPYC).", "HSE06 band edges of a bulk crystal in our DFT code (28 atoms): 85 s on 60 vCPUs (AMD EPYC).", "r²SCAN+rVV10 relaxation of a slab in our DFT code, 2 runs (56 to 104 atoms): 237 to 1,211 s each on 16 vCPUs (Intel Xeon).", "r²SCAN+rVV10 single point of a slab in our DFT code, 2 runs (56 to 104 atoms): 30 to 139 s each on 16 vCPUs (AMD EPYC).", "r²SCAN+rVV10 relaxation of a slab in our DFT code (48 atoms): 70 s on 16 vCPUs (Intel Xeon).", "r²SCAN+rVV10 single point of a slab in our DFT code (48 atoms): 18 s on 16 vCPUs (AMD EPYC)."]}